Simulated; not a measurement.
{"material": "Fm-3m PbS(100) on F-43m InSb(100)", "family": "junctions of semiconductors and insulators", "design": {"substrate": "InSb", "film": "PbS", "fit": 1}, "method": "One abrupt interface between two stoichiometric slabs in vacuum, at 0 K, with the film strained to the substrate. Indices are on the axes of each space group's standard setting. Each crystal was relaxed beforehand in r²SCAN+rVV10 in VASP. The learned potential PET-MAD ranked its faces and endings, and with D3 chose the arrangement, and but for magnetic metals and some other magnets set the film's thinning and inner displacements and each slab's far face, which DFT holds as they are. r²SCAN+rVV10 in our DFT code (PAW, 480 eV, dipole correction) relaxed up to 6 Å on each side of the interface, and the same atoms of each slab alone, for up to three pairs of endings. The values are those of the pair with the highest work of separation less the cost of its two cuts, which is the potential's less what the bare slabs gain in DFT. Band edges are those of the unstrained bulk crystals in HSE06, plus any spin–orbit shift, lined up by the atoms' potentials in each slab's middle, and followed to the interface along any field there. The spin–orbit shifts of InSb and PbS are HSE06's own, on that build. They're how far the whole zone's edges move, against the mean potential, when the coupling is turned on.", "check_against_measurements": {"summary": "The valence offsets were compared with published measurements on 103 pairs, whatever face was measured, and the conduction offsets on 40, many of them derived from measured gaps. They were 0.91 and 0.93 eV off (root mean square). Half of the valence offsets were within 0.38 eV, but 19 missed by over 1 eV, and the worst by 3.9 eV. Sorted afterwards, those with a face that is said to be made neutral by a partly filled plane, or with a warning of a field, did no better than predicting no change, and those with a gap of over 6 eV were about 1.2 eV off. The work and the dipole are unchecked. About a fifth of the library was added after this comparison: most of its magnets, ordered alloys and semimetals, every crystal of over 24 atoms, and those with Pr, Nd or a noble gas.", "properties": {"valence offset": {"bar": "missed, with a mean error in a change of 0.92 eV, against a bar of 0.35 and 1.76 for predicting no change", "least_change_taken_as_resolved": "0.95 eV"}, "conduction offset": {"bar": "missed, with a mean error in a change of 0.70 eV, against a bar of 0.35 and 1.42 for predicting no change", "least_change_taken_as_resolved": "0.95 eV"}}}, "known_limit": "Our DFT code often warns that a k-mesh, which is shifted off Γ, lacks the crystal's symmetry. For 107 bulk crystals with that warning, the HSE06 gaps were within 0.1 eV of VASP's. Its effect on the slabs is untested.", "warnings": ["Nothing tests how far the two crystals would react in time, or whether this interface could be grown. Other faces, endings or oxygen contents can give very different values."], "caution": "Some of these results are doubtful; see the notes after them.", "substrate": {"formula": "InSb", "space_group": "F-43m", "lattice_lengths_A": [6.528, 6.528, 6.528], "face": "(100)", "cells_in_the_ending": 2, "outer_planes_before_relaxing": "In, Sb₂ at 1.6 Å", "on_the_relaxed_bare_face": "each element's outermost atom lies at a depth of 0.0 Å for In and 0.1 Å for Sb", "hse06_gap_eV": 0.06, "r2scan_rvv10_gap_without_spin_orbit_coupling_eV": 0.09, "spin_orbit_coupling_included": true, "bare_ionisation_energy_eV": 4.4, "bare_electron_affinity_eV": 4.34}, "film": {"formula": "PbS", "space_group": "Fm-3m", "lattice_lengths_A": [5.944, 5.944, 5.944], "face": "(100)", "cells_in_the_ending": 1, "outer_planes_before_relaxing": "PbS, PbS at 3.0 Å", "on_the_relaxed_bare_face": "each element's outermost atom lies at a depth of 0.0 Å for Pb and 0.1 Å for S", "note": "The lattice lengths are the unstrained crystal's, and the bare levels the strained film's.", "hse06_gap_eV": 0.3, "r2scan_rvv10_gap_without_spin_orbit_coupling_eV": 0.59, "spin_orbit_coupling_included": true, "bare_ionisation_energy_eV": 4.3, "bare_electron_affinity_eV": 4.0}, "fit": "5 cells of PbS(100) on 4 of InSb(100), with [031] along [01-1], in 85.2 Å² and 136 atoms; the film is strained by −1.8% and −1.8% in the plane and +0.7% along its normal", "values": {"valence_offset_eV": null, "conduction_offset_eV": null, "work_of_separation_J_per_m2": 0.5, "shortest_distance_across_A": 2.66, "interface_dipole_eV": null, "alignment": null}, "standard_errors": {}, "definitions": {"valence_offset_eV": "The film's valence edge less the substrate's.", "conduction_offset_eV": "The film's conduction edge less the substrate's.", "work_of_separation_J_per_m2": "The energy to part the interface into two relaxed slabs, with the film still strained.", "shortest_distance_across_A": "The shortest distance between an atom of the substrate and one of the film.", "interface_dipole_eV": "How far joining raises the film's levels against the substrate's, from where a common vacuum level puts them."}, "search": ["the learned potential PET-MAD, with D3's dispersion, relaxed 32 placings of 2 pairs of endings, and has a work of separation of 0.51 J/m² for this one", "InSb(100) is made neutral by a partly filled outer plane, and ends, before relaxing and in 2 cells of its face, in In, Sb₂ at 1.6 Å", "PbS ends, before relaxing and in one cell of its face, in PbS, PbS at 3.0 Å"], "other_endings": null, "bonding": "shortest distance across 2.66 Å (S–In, the film's atom first); contacts within 1.17 times their covalent radii and 0.7 Å of both atoms' shortest: S–In 2.3 per nm² at 2.66–2.67 Å, Pb–Sb 2.3 per nm² at 3.24 Å, Pb–In 1.2 per nm² at 3.37 Å", "structure": {"cell_A": [[0.0, 9.231, 0.0], [-9.231, 0.0, 0.0], [0.0, 0.0, 57.6]], "symbols": "In Sb Sb In In Sb Sb In In Sb Sb In In Sb Sb In In Sb Sb In In Sb Sb In In Sb Sb In In Sb Sb In In Sb Sb In In Sb Sb In In Sb Sb In In Sb Sb In In Sb Sb In In Sb Sb In Pb S Pb S Pb S Pb S Pb S Pb S Pb S Pb S Pb S Pb S Pb S Pb S Pb S Pb S Pb S Pb S Pb S Pb S Pb S Pb S Pb S Pb S Pb S Pb S Pb S Pb S Pb S Pb S Pb S Pb S Pb S Pb S Pb S Pb S Pb S Pb S Pb S Pb S Pb S Pb S", "substrate_atoms": 56, "positions_from_the_learned_potential_A": [[-2.29, 6.9, 6.87], [-0.36, 2.31, 6.85], [-8.83, 6.92, 6.85], [-9.23, 9.23, 8.55], [-9.23, 4.61, 8.54], [-6.92, 4.6, 10.2], [-2.3, 4.63, 10.2], [-2.31, 6.92, 11.82], [-2.31, 2.31, 11.82], [-9.23, 2.31, 13.45], [-9.23, 6.92, 13.45], [-0.0, 0.0, 15.08], [0.0, 4.62, 15.08], [-6.92, 4.62, 16.71], [-2.31, 4.62, 16.71], [-6.92, 2.31, 18.34], [-2.31, 2.31, 18.34], [-0.0, 2.31, 19.98], [0.0, 6.92, 19.98], [-0.0, 0.0, 21.61], [0.0, 4.62, 21.61], [-6.94, 4.58, 23.25], [-2.29, 4.62, 23.2], [-6.93, 2.3, 24.98], [-6.92, 6.92, 24.84], [-0.1, 2.06, 26.59], [-0.01, 7.39, 26.47], [-0.36, 4.75, 27.22], [-6.9, 2.29, 6.87], [-4.98, 6.92, 6.85], [-4.21, 2.31, 6.85], [-4.61, 4.61, 8.55], [-4.61, 9.23, 8.54], [-2.3, 9.22, 10.2], [-6.92, 0.01, 10.2], [-6.92, 2.31, 11.82], [-6.92, 6.92, 11.82], [-4.62, 6.92, 13.45], [-4.62, 2.31, 13.45], [-4.62, 4.62, 15.08], [-4.62, 0.0, 15.08], [-2.31, 0.0, 16.71], [-6.92, 0.0, 16.71], [-2.31, 6.92, 18.34], [-6.92, 6.92, 18.34], [-4.62, 6.92, 19.98], [-4.62, 2.31, 19.98], [-4.62, 4.62, 21.61], [-4.62, 0.0, 21.61], [-2.32, 0.01, 23.2], [-6.91, 0.03, 23.25], [-2.31, 6.93, 24.82], [-2.32, 2.32, 24.83], [-4.6, 6.47, 26.48], [-4.54, 2.57, 26.59], [-4.21, 9.11, 27.21], [-5.01, 3.23, 50.75], [-7.78, 4.16, 50.68], [-7.78, 4.16, 47.89], [-5.01, 3.24, 47.95], [-5.01, 3.24, 44.78], [-7.78, 4.17, 44.78], [-7.78, 4.17, 41.79], [-5.01, 3.24, 41.79], [-5.01, 3.24, 38.79], [-7.78, 4.17, 38.79], [-7.78, 4.17, 35.8], [-5.01, 3.24, 35.8], [-4.98, 3.27, 32.79], [-7.8, 4.16, 32.65], [-7.64, 4.11, 29.89], [-5.01, 3.24, 30.05], [-1.32, 5.08, 50.75], [-4.08, 6.01, 50.68], [-4.09, 6.01, 47.89], [-1.32, 5.09, 47.95], [-1.32, 5.09, 44.78], [-4.09, 6.01, 44.78], [-4.09, 6.01, 41.79], [-1.32, 5.09, 41.79], [-1.32, 5.09, 38.79], [-4.09, 6.01, 38.79], [-4.09, 6.01, 35.8], [-1.32, 5.09, 35.8], [-1.35, 5.1, 32.73], [-4.07, 6.03, 32.77], [-4.17, 5.99, 29.64], [-1.34, 5.07, 29.67], [-3.16, 8.77, 50.75], [-5.93, 0.47, 50.68], [-5.93, 0.47, 47.89], [-3.16, 8.78, 47.95], [-3.17, 8.78, 44.78], [-5.94, 0.47, 44.78], [-5.94, 0.47, 41.79], [-3.17, 8.78, 41.79], [-3.17, 8.78, 38.79], [-5.94, 0.47, 38.79], [-5.94, 0.47, 35.8], [-3.17, 8.78, 35.8], [-3.14, 8.76, 32.73], [-5.92, 0.47, 32.66], [-6.08, 0.51, 29.9], [-3.15, 8.8, 29.64], [-8.7, 1.39, 50.75], [-2.24, 2.32, 50.68], [-2.24, 2.32, 47.89], [-8.7, 1.4, 47.95], [-8.71, 1.4, 44.78], [-2.25, 2.32, 44.78], [-2.25, 2.32, 41.79], [-8.71, 1.4, 41.79], [-8.71, 1.4, 38.79], [-2.25, 2.32, 38.79], [-2.25, 2.32, 35.8], [-8.71, 1.4, 35.8], [-8.75, 1.36, 32.79], [-2.25, 2.32, 32.6], [-2.23, 2.3, 29.66], [-8.71, 1.39, 30.05], [-6.86, 6.93, 50.75], [-0.39, 7.86, 50.68], [-0.4, 7.86, 47.89], [-6.86, 6.93, 47.95], [-6.86, 6.94, 44.78], [-0.4, 7.86, 44.78], [-0.4, 7.86, 41.79], [-6.86, 6.94, 41.79], [-6.86, 6.94, 38.79], [-0.4, 7.86, 38.79], [-0.4, 7.86, 35.8], [-6.86, 6.94, 35.8], [-6.87, 6.93, 32.74], [-0.42, 7.83, 32.78], [-0.34, 7.87, 29.64], [-6.87, 6.93, 29.95]], "relaxed_positions_A": [[-2.29, 6.9, 6.87], [-0.36, 2.31, 6.85], [-8.83, 6.92, 6.85], [-9.23, 9.23, 8.55], [-9.23, 4.61, 8.54], [-6.92, 4.6, 10.2], [-2.3, 4.63, 10.2], [-2.31, 6.92, 11.82], [-2.31, 2.31, 11.82], [-9.23, 2.31, 13.45], [-9.23, 6.92, 13.45], [0.0, 0.0, 15.08], [0.0, 4.62, 15.08], [-6.92, 4.62, 16.71], [-2.31, 4.62, 16.71], [-6.92, 2.31, 18.34], [-2.31, 2.31, 18.34], [0.0, 2.31, 19.98], [0.0, 6.92, 19.98], [0.0, 0.0, 21.61], [0.0, 4.62, 21.61], [-6.94, 4.58, 23.27], [-2.3, 4.62, 23.2], [-6.92, 2.3, 25.0], [-6.92, 6.92, 24.85], [-0.1, 2.03, 26.62], [-0.01, 7.41, 26.49], [-0.39, 4.75, 27.22], [-6.9, 2.29, 6.87], [-4.98, 6.92, 6.85], [-4.21, 2.31, 6.85], [-4.61, 4.61, 8.55], [-4.61, 9.23, 8.54], [-2.3, 9.22, 10.2], [-6.92, 0.01, 10.2], [-6.92, 2.31, 11.82], [-6.92, 6.92, 11.82], [-4.62, 6.92, 13.45], [-4.62, 2.31, 13.45], [-4.62, 4.62, 15.08], [-4.62, 0.0, 15.08], [-2.31, 0.0, 16.71], [-6.92, 0.0, 16.71], [-2.31, 6.92, 18.34], [-6.92, 6.92, 18.34], [-4.62, 6.92, 19.98], [-4.62, 2.31, 19.98], [-4.62, 4.62, 21.61], [-4.62, 0.0, 21.61], [-2.32, 0.01, 23.21], [-6.91, 0.04, 23.27], [-2.31, 6.93, 24.83], [-2.31, 2.32, 24.83], [-4.59, 6.45, 26.5], [-4.52, 2.59, 26.62], [-4.18, 9.11, 27.22], [-5.01, 3.23, 50.75], [-7.78, 4.16, 50.68], [-7.78, 4.16, 47.89], [-5.01, 3.24, 47.95], [-5.02, 3.24, 44.78], [-7.79, 4.16, 44.78], [-7.79, 4.16, 41.79], [-5.02, 3.24, 41.79], [-5.02, 3.24, 38.79], [-7.79, 4.16, 38.79], [-7.79, 4.16, 35.8], [-5.02, 3.24, 35.8], [-4.97, 3.27, 32.81], [-7.8, 4.16, 32.67], [-7.65, 4.11, 29.91], [-5.01, 3.24, 30.06], [-1.32, 5.08, 50.75], [-4.09, 6.01, 50.68], [-4.09, 6.01, 47.89], [-1.32, 5.08, 47.95], [-1.32, 5.09, 44.78], [-4.09, 6.01, 44.78], [-4.09, 6.01, 41.79], [-1.32, 5.09, 41.79], [-1.32, 5.09, 38.79], [-4.09, 6.01, 38.79], [-4.09, 6.01, 35.8], [-1.32, 5.09, 35.8], [-1.34, 5.1, 32.75], [-4.08, 6.04, 32.78], [-4.17, 6.0, 29.68], [-1.35, 5.08, 29.68], [-3.17, 8.77, 50.75], [-5.93, 0.47, 50.68], [-5.94, 0.47, 47.89], [-3.17, 8.78, 47.95], [-3.17, 8.78, 44.78], [-5.94, 0.47, 44.78], [-5.94, 0.47, 41.79], [-3.17, 8.78, 41.79], [-3.17, 8.78, 38.79], [-5.94, 0.47, 38.79], [-5.94, 0.47, 35.8], [-3.17, 8.78, 35.8], [-3.15, 8.76, 32.75], [-5.92, 0.47, 32.68], [-6.08, 0.52, 29.92], [-3.16, 8.79, 29.66], [-8.71, 1.38, 50.75], [-2.24, 2.32, 50.68], [-2.25, 2.31, 47.89], [-8.71, 1.39, 47.95], [-8.71, 1.39, 44.78], [-2.25, 2.32, 44.78], [-2.25, 2.32, 41.79], [-8.71, 1.39, 41.79], [-8.71, 1.39, 38.79], [-2.25, 2.32, 38.79], [-2.25, 2.32, 35.8], [-8.71, 1.39, 35.8], [-8.76, 1.37, 32.8], [-2.25, 2.32, 32.61], [-2.24, 2.31, 29.67], [-8.72, 1.39, 30.05], [-6.86, 6.92, 50.75], [-0.39, 7.85, 50.68], [-0.4, 7.85, 47.89], [-6.86, 6.93, 47.95], [-6.86, 6.93, 44.78], [-0.4, 7.86, 44.78], [-0.4, 7.86, 41.79], [-6.86, 6.93, 41.79], [-6.86, 6.93, 38.79], [-0.4, 7.86, 38.79], [-0.4, 7.86, 35.8], [-6.86, 6.93, 35.8], [-6.86, 6.93, 32.75], [-0.42, 7.83, 32.78], [-0.34, 7.87, 29.68], [-6.87, 6.93, 29.94]], "largest_force_eV_per_A": 0.045}, "notes_on_the_results": {"warnings": ["InSb's bare levels, and so the dipole, are those of its partly filled plane, and may be far from a real surface's. So may the line-up, where the crystals hardly bond.", "Spin–orbit coupling may close or invert InSb's gap, so its edges may be out by a few tenths of an eV.", "Spin–orbit coupling may close or invert PbS's gap, so its edges may be out by a few tenths of an eV.", "Alone, the slab of InSb has rearranged, moving an atom of In by 1.4 Å. Its bare levels are that slab's, and the work is measured against it.", "The comparison with measurements had no search of the whole zone, and took every spin–orbit shift from r²SCAN, so it doesn't test how the edges of InSb and PbS are found here."], "why_null": "Values of other_endings, valence_offset_eV, conduction_offset_eV, interface_dipole_eV and alignment that aren't known to be sound are left out."}, "run_times": ["structure search with the learned potential PET-MAD and D3 (136 atoms): 216 s on 16 vCPUs (AMD EPYC).", "r²SCAN+rVV10 potentials and edges of a bulk crystal in our DFT code, 2 runs (2 atoms): 5 s each on 16 vCPUs (AMD EPYC).", "HSE06 band edges of a bulk crystal in our DFT code, 2 runs (2 atoms): 6 to 8 s each on 16 vCPUs (AMD EPYC).", "r²SCAN+rVV10 relaxation of a slab in our DFT code, 5 runs (56 to 136 atoms): 21 to 415 s each on 16 vCPUs (AMD EPYC).", "r²SCAN+rVV10 single point of a slab in our DFT code, 5 runs (56 to 136 atoms): 12 to 134 s each on 16 vCPUs (AMD EPYC, Intel Xeon).", "HSE06 band edges of InSb, at listed points and over the zone, in our DFT code (2 atoms): 8 s on 16 vCPUs (AMD EPYC).", "HSE06 band edges of InSb over the zone, without and with spin–orbit coupling, each started from r²SCAN, in our DFT code (2 atoms): 74 s on 16 vCPUs (Intel Xeon).", "HSE06 band edges of PbS, at listed points and over the zone, in our DFT code (2 atoms): 9 s on 16 vCPUs (AMD EPYC).", "HSE06 band edges of PbS over the zone, without and with spin–orbit coupling, each started from r²SCAN, in our DFT code (2 atoms): 54 s on 16 vCPUs (Intel Xeon)."]}